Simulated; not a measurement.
{"step": "CH2C(CH2)CHO* + O* → CH2C(CH2)CO* + OH*", "face": "Ru(0001)", "method": "r²SCAN+rVV10 single points in two plane-wave PAW programs, our DFT code and VASP 6.6.1 (at 600 eV, mostly on its GW or hard potentials, with real-space projectors and from a rough start in RPBE), on a saddle and the minima on its two sides, as rev-vdW-DF2 made them from a learned potential's path. They share the slab of 64 atoms, the k-mesh and the smearing. Both values are without spin, so that they can be compared. rev-vdW-DF2 found no moment at the saddle, though r²SCAN may have a lower, magnetic state. The minima needn't be the lowest states of the reactants and products, and a star marks what is adsorbed. This tests the programs, and says nothing of the functional's own error.", "bonded": {"before": "C to 1 Ru (×4); O to 1 Ru; O to 3 Ru", "top": "C to 1 Ru (×3); C to 3 Ru; H to 1 Ru; O to 1 Ru; O to 3 Ru", "after": "C to 1 Ru (×3); C to 3 Ru; O to 1 Ru; O to 3 Ru"}, "top_above_the_minimum_before_it_eV": {"our DFT code": 1.222, "VASP": 1.219, "difference": "0.003 eV, 0.2% of their mean size"}, "top_above_the_minimum_after_it_eV": {"our DFT code": 0.996, "VASP": 0.988, "difference": "0.008 eV, 0.8% of their mean size"}, "run_times": ["r²SCAN+rVV10 single point on a slab in our DFT code, with a search for lower electronic states, 3 runs (75 atoms): 128 to 175 s each on 16 vCPUs (AMD EPYC)."]}